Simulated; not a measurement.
{"formula": "RaAl4", "space_group": "I4/mmm", "property": "plasma frequency and Fermi velocity", "method": {"name": "r²SCAN", "program": "The DFT code and BoltzTraP2 26.3.1", "known_error": "In our tests on 28 metals, its plasma frequencies missed the measured ones by 13% in the median and were mostly too high, most of all in the magnets Fe and FeSn, at 1.7 and 2.6 times the measured."}, "notes": ["BoltzTraP2 interpolated the bands from 14850 irreducible k-points. The sums over the Fermi surface are at 300 K, without spin–orbit coupling. The plasma frequency is Drude's, unscreened. All electrons are taken to have one mean free path λ, which isn't calculated. Correlations that make electrons heavier are left out.", "The remaining notes are on the crystal's structure and ground state.", "Nearly all the compounds of Ra from which the hull is built are copies of like elements' compounds, so a missing competing phase is likelier than usual."], "values": {"plasma_frequency_eV": 3.62, "rms_fermi_velocity_1e5_m_per_s": 7.29, "resistivity_times_mean_free_path_1e-16_ohm_m2": 29.2, "lowest_plasma_frequency_eV": 2.07, "highest_plasma_frequency_eV": 4.19, "resistivity_times_mean_free_path_along_best_axis_1e-16_ohm_m2": 22.4, "resistivity_times_mean_free_path_along_worst_axis_1e-16_ohm_m2": 75.7}, "structure": {"cell": {"a": 4.644, "c": 11.445}, "sites": [["Ra", "2a", 0, 0, 0], ["Al", "4d", 0, 0.5, 0.25], ["Al", "4e", 0, 0, 0.3785]], "relaxed_in": "r²SCAN", "starting_structure": "a guess, made by putting other elements into another crystal's structure, with its cell estimated from like compounds, by learned potentials and a fit to DFT's volumes"}, "ground_state": {"method": "r²SCAN", "program": "dft", "energy_above_hull_meV_per_atom": 0, "magnetic_order": "none"}, "notes_on_the_results": {"notes": ["The plasma frequency is 4.19 eV in the ab plane and 2.07 along c, with a root mean square of 3.62. On their own k-mesh, these sums have 0.23 states per eV and atom at the Fermi level.", "The resistivity times λ is 22.4 × 10⁻¹⁶ Ω m² in the ab plane and 75.7 along c, with a harmonic mean of 29.2."]}, "run_times": {"this_property": ["r²SCAN single point with band energies, 8 runs (5 atoms, 400 k-points): from 8 s (bands at 153 k-points) to 19 s (bands at 320 k-points) on 4 vCPUs (Intel Xeon), summing to 1.8 min.", "r²SCAN single point with band energies, 9 runs (5 atoms, 400 k-points): from 9 s (bands at 387 k-points) to 2.0 min (bands at 3,713 k-points) on 16 vCPUs (Intel Xeon), summing to 6.4 min.", "BoltzTraP2, band interpolation and Boltzmann transport, 5 runs (5 atoms, 3 bands): from 6 s (65 irreducible k-points) to 47 s (2,616 irreducible k-points) on 4 vCPUs, summing to 77 s.", "BoltzTraP2, band interpolation and Boltzmann transport, 2 runs (5 atoms, 3 bands): 4.3 min (6,902 irreducible k-points) and 20 min (14,850 irreducible k-points) on 32 vCPUs.", "Together these used 15 vCPU-hours."]}}